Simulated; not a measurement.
{"material": "P4/nmm Ta₂Se(001) on Fm-3m HoN(100)", "family": "metals on semiconductors and insulators", "design": {"substrate": "HoN", "film": "Ta2Se", "fit": 1}, "method": "One abrupt interface between two stoichiometric slabs in vacuum, at 0 K, with the film strained to the substrate. Indices are on the axes of each space group's standard setting. Each crystal was relaxed beforehand in r²SCAN+rVV10 in VASP. The learned potential PET-MAD ranked its faces and endings, and with D3 chose the arrangement, and but for magnetic metals and some other magnets set the film's thinning and inner displacements and each slab's far face, which DFT holds as they are. r²SCAN+rVV10 in our DFT code (PAW, 480 eV, dipole correction) relaxed up to 6 Å on each side of the interface, and the same atoms of each slab alone, for up to three pairs of endings. The values are those of the pair with the highest work of separation less the cost of its two cuts, which is the potential's less what the bare slabs gain in DFT. Band edges are those of the unstrained bulk crystals in HSE06, plus any spin–orbit shift from r²SCAN in VASP, lined up by the atoms' potentials in each slab's middle, and followed to the interface along any field there.", "check_against_measurements": {"summary": "The barriers were compared with published measurements on 249 pairs, whatever face was measured and with a pair's two barriers related by its measured gap, and were 0.45 eV off for electrons and 0.53 for holes (root mean square), with the largest misses on wide gaps. Their differences between two substrates under one metal beat predicting none, though for electrons only narrowly without the gaps of over 5 eV, but those between two metals on one substrate didn't: they were 0.44 eV off against 0.38, though 70% of those measured at 0.2 eV or more had the right sign. The works were compared with those of 62 pairs, mostly from liquid drops on ceramics or glass and then raised by 28% (the median by which the solid metals' calculated surface energies exceed their liquids' measured surface tensions), and were 0.76 J/m² too high on average, most of all on nitrides, SiC and diamond, and their differences were worse than predicting none (1.04 against 0.54 J/m²). The dipole is unchecked. Where two metals' barriers were calculated to differ by 0.65 eV or more, the measured difference was typically a third of that, so a ranking of metals is the calculation's, and may not hold in real contacts. The 25 electron barriers that were calculated at 0.6 eV or less, with 1.5 eV or more for holes, were 0.5 eV too low on average. About a fifth of the library was added after this comparison: most of its magnets, ordered alloys and semimetals, every crystal of over 24 atoms, and those with Pr, Nd or a noble gas. Eleven electron barriers with those metals, seven of them Cr's, were then 0.77 eV off, or 0.43 without Cr on BN, which was 2.2 eV too low. Three more were stopped unfinished.", "properties": {"electron barrier": {"bar": "missed, with an error in a change of substrate of 0.63 eV, against a bar of 0.40 and 1.31 for predicting no change", "least_change_taken_as_resolved": "0.65 eV"}, "hole barrier": {"bar": "missed, with an error in a change of substrate of 0.80 eV, against a bar of 0.40 and 1.71 for predicting no change", "least_change_taken_as_resolved": "0.8 eV"}}, "failed": {"a barrier's change between two metals on one substrate": "an error of 0.44 eV, against a bar of 0.40 and 0.38 for predicting no change", "work of separation": "an error in a change of 1.04 J/m², against a bar of 0.45 and 0.54 for predicting no change"}}, "known_limit": "Against measurements of liquid metals on crystals with a gap, this method's works of separation did worse than predicting no change. They are those of ideal, clean faces, and can be many times the measured ones, above all on diamond, SiC and nitrides. Where our DFT code holds a lanthanide's 4f shell in the core, it uses pslibrary's PAW files with an added f projector. That projector was set by agreement with VASP, so a repeat in VASP isn't wholly independent.", "warnings": ["The 4f electrons of Ho are held in the core, as for a trivalent atom, by pslibrary's PAW files with an added f projector that was set by agreement with VASP.", "Nothing tests whether the two crystals would react, or whether this interface could be grown. Other faces, endings or oxygen contents can give very different values."], "substrate": {"formula": "HoN", "space_group": "Fm-3m", "lattice_lengths_A": [4.844, 4.844, 4.844], "face": "(100)", "cells_in_the_ending": 1, "outer_planes_before_relaxing": "HoN, HoN at 2.4 Å", "hse06_gap_eV": 0.83, "r2scan_rvv10_gap_without_spin_orbit_coupling_eV": 0.37, "spin_orbit_coupling_included": true, "bare_ionisation_energy_eV": 3.91, "bare_electron_affinity_eV": 3.08}, "film": {"formula": "Ta2Se", "space_group": "P4/nmm", "lattice_lengths_A": [3.366, 3.366, 9.98], "face": "(001)", "cells_in_the_ending": 1, "outer_planes_before_relaxing": "Se, Ta at 1.2 Å, Ta at 2.8 Å", "note": "The lattice lengths are the unstrained crystal's, and the bare levels the strained film's.", "bare_work_function_eV": 3.82}, "fit": "1 cell of Ta₂Se(001) on 1 of HoN(100), with [010] along [011], in 11.7 Å² and 32 atoms; the film is strained by +1.8% and +1.8% in the plane and −0.9% along its normal", "values": {"electron_barrier_eV": 0.43, "hole_barrier_eV": 0.4, "work_of_separation_J_per_m2": 0.63, "shortest_distance_across_A": 3.4, "interface_dipole_eV": 0.31}, "standard_errors": {}, "definitions": {"electron_barrier_eV": "The substrate's conduction edge less the Fermi level.", "hole_barrier_eV": "The Fermi level less the substrate's valence edge.", "work_of_separation_J_per_m2": "The energy to part the interface into two relaxed slabs, with the film still strained.", "shortest_distance_across_A": "The shortest distance between an atom of the substrate and one of the film.", "interface_dipole_eV": "How far joining raises the film's levels against the substrate's, from where a common vacuum level puts them."}, "search": ["the learned potential PET-MAD, with D3's dispersion, relaxed 32 placings, and has a work of separation of 0.97 J/m² for this one", "HoN ends, before relaxing and in one cell of its face, in HoN, HoN at 2.4 Å", "Ta₂Se ends, before relaxing and in one cell of its face, in Se, Ta at 1.2 Å, Ta at 2.8 Å", "the potential has no spin, and was given Y in place of Ho"], "other_endings": [], "bonding": "shortest distance across 3.40 Å (Se–Ho, the film's atom first); contacts within 1.17 times their covalent radii and 0.7 Å of both atoms' shortest: Se–Ho 17.0 per nm² at 3.40–3.43 Å", "structure": {"cell_A": [[3.425, 0.0, 0.0], [0.0, 3.425, 0.0], [0.0, 0.0, 56.0]], "symbols": "Ho N Ho N Ho N Ho N Ho N Ho N Ho N Ho N Ho N Ho N Se Ta Ta Ta Ta Se Se Ta Ta Ta Ta Se", "substrate_atoms": 20, "positions_from_the_learned_potential_A": [[1.71, 1.71, 7.12], [3.42, 3.42, 7.16], [0.0, 3.43, 9.52], [1.71, 1.71, 9.5], [1.71, 1.71, 11.99], [0.0, 0.0, 11.99], [0.0, 0.0, 14.41], [1.71, 1.71, 14.41], [1.71, 1.71, 16.83], [-0.0, 3.43, 16.83], [0.0, 0.0, 19.25], [1.71, 1.71, 19.25], [1.71, 1.71, 21.68], [0.0, 0.0, 21.68], [0.0, 0.0, 24.1], [1.71, 1.71, 24.1], [1.71, 1.71, 26.58], [3.42, 3.42, 26.58], [3.42, 3.43, 29.02], [1.71, 1.71, 28.88], [3.39, 1.67, 48.88], [1.67, 3.38, 47.7], [3.39, 1.67, 46.11], [1.68, 3.38, 44.61], [3.39, 1.67, 43.01], [1.68, 3.38, 41.81], [3.39, 1.67, 39.02], [1.68, 3.38, 37.84], [3.39, 1.67, 36.23], [1.68, 3.38, 34.73], [3.39, 1.67, 33.15], [1.68, 3.39, 31.93]], "relaxed_positions_A": [[1.71, 1.71, 7.12], [3.42, 3.42, 7.16], [0.0, 3.43, 9.52], [1.71, 1.71, 9.5], [1.71, 1.71, 11.99], [0.0, 0.0, 11.99], [0.0, 0.0, 14.41], [1.71, 1.71, 14.41], [1.71, 1.71, 16.83], [0.0, 3.43, 16.83], [0.0, 0.0, 19.25], [1.71, 1.71, 19.25], [1.71, 1.71, 21.68], [0.0, 0.0, 21.68], [0.0, 0.0, 24.1], [1.71, 1.71, 24.1], [1.71, 1.71, 26.52], [3.43, 3.42, 26.54], [3.42, 3.42, 28.9], [1.72, 1.71, 28.82], [3.39, 1.68, 48.83], [1.67, 3.39, 47.65], [3.39, 1.68, 46.06], [1.68, 3.39, 44.56], [3.39, 1.68, 42.95], [1.68, 3.39, 41.76], [3.39, 1.68, 38.97], [1.68, 3.39, 37.78], [3.39, 1.68, 36.18], [1.68, 3.39, 34.68], [3.39, 1.68, 33.08], [1.68, 3.39, 31.86]], "largest_force_eV_per_A": 0.026}, "run_times": ["structure search with the learned potential PET-MAD and D3 (32 atoms): 62 s on 16 vCPUs (AMD EPYC).", "r²SCAN+rVV10 potentials and edges of a bulk crystal in our DFT code (2 atoms): 5 s on 16 vCPUs (AMD EPYC).", "HSE06 band edges of a bulk crystal in our DFT code (2 atoms): 7 s on 16 vCPUs (AMD EPYC).", "r²SCAN+rVV10 relaxation of a slab in our DFT code, 3 runs (12 to 32 atoms): 40 to 160 s each on 16 vCPUs (AMD EPYC, Intel Xeon).", "r²SCAN+rVV10 single point of a slab in our DFT code, 3 runs (12 to 32 atoms): 11 to 122 s each on 16 vCPUs (AMD EPYC, Intel Xeon)."]}